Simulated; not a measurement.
{"formula": "ThCu3Al2", "space_group": "Cmmm", "property": "orbital make-up of the electronic states", "method": {"name": "r²SCAN, with Löwdin's projections of the states", "program": "our DFT code", "known_error": "In our tests on 61 crystals, our DFT code and VASP agreed within 0.05 eV on a centre and 1 point on a share nine times in ten, but another choice of orbitals often changes a share by 10 to 60% of itself, and typically moves a centre by 0.1 eV, or by 0.3 for an early metal's d and 0.7 for a metal's p."}, "notes": ["Our DFT code projects the states on free atoms' orbitals, made orthogonal by Löwdin's method, and our own script averages over energy, so counts and shares are approximate.", "A shell's centre is the mean energy of the middle 80% of its filled states, over all its element's atoms, and its marks are the means around their 10% and 90% points. Its count includes its share of the bonds, so a formally empty shell has one too.", "Energies are from the Fermi level, and states are counted down to −12 eV, or −17 for Th 6d and Al 3p. A shell may have gaps between its marks, so its centre is a mean and needn't be a level. Weight in a distant band can pull a mark far out, and the centre too.", "Densities of states are of both spins, and are converged to about 5%, except beside narrow peaks and in dips. Those at the Fermi level are averaged over about 0.1 eV, so beside a steep edge they take in its tail.", "The rest of the states lies in shells that aren't named, such as most elements' outer s, or in no orbital, as between the atoms. Most metals' empty p shells aren't projected on, so their neighbours' counts and shares take in part of that weight.", "The d shell of Th is wide enough to take in part of the neighbours' states, so its weight in the filled states and at the Fermi level can be too high.", "The f shell of Th is empty in the free atom, so its count is mixed in from other states, and its weight in the filled states and at the Fermi level depends much on the projection.", "These states are calculated without spin–orbit coupling, which would split Th 5f and Th 6d."], "structure": {"cell": {"a": 5.317, "b": 8.917, "c": 4.15}, "sites": [["Th", "2a", 0, 0, 0], ["Cu", "2c", 0.5, 0, 0.5], ["Cu", "4i", 0, 0.3383, 0], ["Al", "4f", 0.25, 0.25, 0.5]], "relaxed_in": "r²SCAN", "starting_structure": "a guess, made by putting other elements into another crystal's structure, and relaxing or resizing it with learned potentials"}, "values": {"filled_shells": {"Th 6d": {"electrons_per_atom": 3.2, "centre_eV": -2.53, "lower_mark_eV": -6.1, "upper_mark_eV": -0.5}, "Th 5f": {"electrons_per_atom": 0.5, "centre_eV": -1.92, "lower_mark_eV": -4.6, "upper_mark_eV": -0.2}, "Cu 3d": {"electrons_per_atom": 9.7, "centre_eV": -3.52, "lower_mark_eV": -4.5, "upper_mark_eV": -2.5}, "Al 3p": {"electrons_per_atom": 2.5, "centre_eV": -3.19, "lower_mark_eV": -6.8, "upper_mark_eV": -0.6}}, "states_at_the_fermi_level_per_eV_per_atom": 0.34, "mean_states_per_eV_per_atom_in_ranges_from_the_fermi_level": {"−1.5 to 0 eV": 0.52, "−0.3 to 0 eV": 0.38, "0 to 0.3 eV": 0.33, "0 to 1.5 eV": 0.38}, "shares_at_the_fermi_level_percent": {"Al 3p": 30, "Th 6d": 29, "Th 5f": 11, "Cu 3d": 11, "the rest": 19}, "states_at_the_fermi_level_per_eV_per_atom_of_its_element": {"Th 6d": 0.6, "Th 5f": 0.23, "Cu 3d": 0.074, "Al 3p": 0.31}}, "ground_state": {"method": "r²SCAN", "program": "our DFT code", "energy_above_hull_meV_per_atom": 0, "magnetic_order": "none"}, "notes_on_the_results": {"notes": ["Within 1.5 eV of the Fermi level the density of states, per eV and atom and averaged over about 0.1 eV, is highest (0.73) at −1.40 eV. It stays above half of that from −2.28 to −0.08 eV, which reaches beyond those 1.5 eV. Within 1.5 eV of the Fermi level it is lowest (0.25) at +0.55 eV."]}, "run_times": {"this_property": ["Our DFT code, r²SCAN single point with density of states (6 atoms, 576 k-points, 3,600-point k-mesh for the density of states): 10 s on 16 vCPUs (AMD EPYC)."]}}